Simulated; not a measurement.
{"property": "nucleation of a metal on a surface: a small cluster, flat against heaped", "metal": "Sb", "atoms": 4, "substrate": "hydroxylated α-Al₂O₃(0001), with 15.3 bridging OH per nm²", "series": ["Sb clusters on hydroxylated α-Al₂O₃(0001), with 15.3 bridging OH per nm², by the number of atoms", "Clusters of 4 atoms on hydroxylated α-Al₂O₃(0001), with 15.3 bridging OH per nm², by the metal", "Clusters of 4 Sb atoms, by the substrate"], "slab": "The slab was cut from the bulk crystal, with 4 Al–O₃–Al layers, of which the lowest is held. Each outer Al was replaced by three H. Its back is bare and relaxed. Its cell has 154 atoms.", "method": "Plane-wave PAW DFT, with a dipole correction, a 2×2 k-mesh and 0.03 eV of Gaussian smearing, from which the energies are extrapolated to none. r²SCAN+rVV10 (cutoff 570 eV) chose the structures. PBEsol (510 eV) and rev-vdW-DF2 (510 eV) relaxed those again wherever they give a value, with no wider search. All are on r²SCAN+rVV10's lattice. HSE06+D3(BJ) (510 eV) gives single points on r²SCAN+rVV10's structures. In the DFT code each final energy had a search for lower electronic states with collinear spins, which doesn't try every magnetic order. There is no spin–orbit, zero-point or thermal term, and no vibrations were calculated. The free atom is in each method's lowest state, which needn't be the real atom's.", "search": "The learned potentials PET-MAD-S v1.6.0 and PET-OMat-S v1.0.0 (with D3) and a third one relaxed 450 random, grown and altered starts, and any that split or came within 4.3 Å of its periodic image was dropped. r²SCAN+rVV10 at 450 eV on a 1×1 k-mesh shifted off Γ began to relax 15 of their low structures, and went on with 8, of which 4 had the full settings. A potential also chose some of the relaxations' steps, but every structure here ends on DFT's own forces (at most 0.06 eV/Å, or 0.08 in the other relaxed methods).", "definitions": "A cluster is heaped if an atom sits on top of others, or stands over 1.2 Å above one and clearly further from the slab, so an upright one counts. Any other is called flat, and can be tilted, puckered or even three-dimensional. Either may be a saddle. One under which a bond of the slab has parted counts apart, as reacted. Reactions, alloying and defects weren't searched for. But for their difference, the energies are of the lower of flat and heaped, and a positive binding is a gain.", "known_errors": "This method missed our own marks against measurements. In r²SCAN+rVV10, dimers' binding on metals had a median error of 47% (0.09 eV; always guessing the measured median gives 34%), too strong in 6 of 14, with the right sign in 10 of 11 changes over 0.1 eV. Lone atoms' binding, nearly all on metals, had a median error of 26% (0.53 eV; always guessing the measured median gives 15%), too strong in 21 of 26, with the right sign in 48 of 62 changes over 0.1 eV. Whether the flat cluster of six is the lower gave the observed wetting in 50 of 59 pairs, and wrongly said 'wets' in 9 and 'does not wet' in 0, while guessing that metals alone are wetted gets 50. No nitride, silica or passivated face was among these. A search of twice the effort from another seed, on 25 random pairs of this sort, ended over 0.1 eV lower for 8 of 129 structures and as much higher for 1 (by at most 1.2 eV, or 11% of that one's binding against free atoms). It found 6 forms that the first hadn't, and missed 3. With a denser mesh (and a metal one layer thicker) or a wider sheet, the binding per atom of 12 clusters of four against free atoms moved by at most 0.09 eV (2%). Heaped less flat moved by at most 0.11 eV (10% of its mean size), but for one case whose new search missed the lowest heap, by 2.0 eV.", "note": "Its flat form's atoms differ in height by 0.9 Å, so that form isn't a level layer.", "energies_eV": {"heaped less flat, for the whole cluster (positive if flat is lower)": {"r²SCAN+rVV10": -1.65, "rev-vdW-DF2": -1.71, "HSE06+D3(BJ)": -1.63}, "binding per atom, against lone adatoms": {"r²SCAN+rVV10": 1.98, "PBEsol": 2.1, "rev-vdW-DF2": 1.96, "HSE06+D3(BJ)": 1.92}, "binding of the last atom, against a lone adatom": {"r²SCAN+rVV10": 3.09, "PBEsol": 3.32, "rev-vdW-DF2": 3.09}, "binding per atom, against free atoms": {"r²SCAN+rVV10": 2.43, "PBEsol": 2.69, "rev-vdW-DF2": 2.57, "HSE06+D3(BJ)": 2.53}, "binding against two clusters, of 2 and 2 atoms": {"r²SCAN+rVV10": 2.87, "PBEsol": 2.94, "rev-vdW-DF2": 2.56, "HSE06+D3(BJ)": 2.91}}, "agreement_on_the_sign": {"heaped less flat, for the whole cluster (positive if flat is lower)": "all 3 methods agree", "binding per atom, against lone adatoms": "all 4 methods agree"}, "changes_of_form": ["In PBEsol the flat cluster became heaped."], "structures_in_r²SCAN+rVV10": {"surface_cell_ang": [[12.58, 0.0], [-6.29, 10.89]], "flat": {"shape": "planar", "raised_atoms": 0, "distances_between_neighbours_ang": [2.77, 2.78, 2.78, 2.79], "each_atom's_nearest_in_the_slab_ang": ["O 2.89, H 3.09, H 3.18, H 3.23, H 3.25", "H 3.04, H 3.31, H 3.32, H 3.46", "H 3.09, H 3.27", "H 2.96"], "heights_over_the_clean_slab's_highest_atom_but_H_ang": [2.87, 3.25, 3.69, 3.75], "largest_move_of_a_slab_atom_but_H_ang": 0.03, "bader_charge_e": 0.05, "atoms'_Hirshfeld_moments_muB": [0.5, 0.6, -0.6, -0.6], "moment_of_the_cell_muB": 0.0, "highest_filled_and_lowest_empty_level_on_the_mesh_from_the_vacuum_eV": [-4.96, -3.75], "binding_within_the_cluster_lifted_off_and_frozen_eV": 7.31, "binding_of_that_frozen_cluster_to_the_slab_eV": 0.77, "distance_to_its_periodic_image_ang": 8.9, "atoms_from_its_middle_ang": ["Sb 1.54 -1.10 -0.52", "Sb -1.61 1.14 -0.14", "Sb 1.12 1.51 0.30", "Sb -1.05 -1.54 0.36"], "nearest_slab_atoms_ang": ["O 1.47 -0.86 -3.40", "H -0.97 -1.04 -2.55", "H 0.18 0.90 -2.58", "H 2.22 -0.23 -3.41", "H 3.57 -2.63 -2.55", "H 2.64 2.04 -2.54", "H -2.28 1.31 -3.39"]}, "heaped": {"shape": "three-dimensional", "raised_atoms": 1, "distances_between_neighbours_ang": [2.82, 2.83, 2.83, 2.83, 2.83, 2.84], "each_atom's_nearest_in_the_slab_ang": ["H 3.09, H 3.31, H 3.32, H 3.44, O 3.53", "H 3.19, O 3.32, H 3.32, H 3.37, H 3.61", "H 4.85", "H 2.82"], "heights_over_the_clean_slab's_highest_atom_but_H_ang": [3.24, 3.2, 5.59, 3.41], "largest_move_of_a_slab_atom_but_H_ang": 0.04, "bader_charge_e": 0.06, "atoms'_Hirshfeld_moments_muB": [0.0, 0.0, 0.0, 0.0], "moment_of_the_cell_muB": 0.0, "highest_filled_and_lowest_empty_level_on_the_mesh_from_the_vacuum_eV": [-5.62, -2.2], "binding_within_the_cluster_lifted_off_and_frozen_eV": 9.05, "binding_of_that_frozen_cluster_to_the_slab_eV": 0.67, "distance_to_its_periodic_image_ang": 9.9, "atoms_from_its_middle_ang": ["Sb -1.58 -0.35 -0.62", "Sb 0.55 1.51 -0.66", "Sb -0.07 0.11 1.73", "Sb 1.09 -1.27 -0.45"], "nearest_slab_atoms_ang": ["H 0.29 -0.57 -3.06", "H -2.16 -0.15 -3.87", "H -0.80 -2.50 -3.01", "O 0.68 2.34 -3.87", "H -1.71 2.13 -3.01", "H 2.77 0.56 -3.01"]}}, "states_in_HSE06+D3(BJ)": {"flat": {"moment_of_the_cell_muB": 0.0, "highest_filled_and_lowest_empty_level_on_the_mesh_from_the_vacuum_eV": [-5.12, -3.58]}, "heaped": {"moment_of_the_cell_muB": 0.0, "highest_filled_and_lowest_empty_level_on_the_mesh_from_the_vacuum_eV": [-5.86, -1.97]}, "clean slab": {"band_edges_from_the_vacuum_on_a_3x3_mesh_through_Gamma_eV": [-6.32, -0.63]}, "D3's_part_of_heaped_less_flat_which_can_jump_with_coordination_eV": 0.22}, "lone_adatom": {"binding_against_the_free_atom_eV": {"r²SCAN+rVV10": 0.45, "PBEsol": 0.59, "rev-vdW-DF2": 0.61, "HSE06+D3(BJ)": 0.61}, "in_r²SCAN+rVV10": {"each_atom's_nearest_in_the_slab_ang": ["O 2.19"], "heights_over_the_clean_slab's_highest_atom_but_H_ang": [2.21], "largest_move_of_a_slab_atom_but_H_ang": 0.11, "bader_charge_e": 0.0, "atoms'_Hirshfeld_moments_muB": [0.9], "moment_of_the_cell_muB": 1.0, "highest_filled_and_lowest_empty_level_on_the_mesh_from_the_vacuum_eV": [-3.94, -3.02]}}, "free_atom's_unpaired_electrons": {"r²SCAN+rVV10": 3.0, "PBEsol": 3.0, "rev-vdW-DF2": 3.0, "HSE06+D3(BJ)": 3.0}, "clean_slab_in_r²SCAN+rVV10": {"band_edges_from_the_vacuum_on_a_3x3_mesh_through_Gamma_eV": [-5.57, -0.57]}, "other_runs": "Those of the lone adatom, the clean slab and the other references are in this pair's record of two atoms, and each smaller cluster's in its own.", "run_times": ["relaxations with a learned potential, and not DFT, 5 runs (158 atoms): 2 to 18 s each on one shared H100.", "search for a cluster's structures on the learned potential PET-MAD-S v1.6.0 (158 atoms): 1,100 s on 8 vCPUs (AMD EPYC).", "search for a cluster's structures on the learned potential PET-OMat-S v1.0.0 (158 atoms): 1,549 s on 8 vCPUs (AMD EPYC).", "r²SCAN+rVV10 points of a first look at a cluster, in the DFT code, 4 runs (158 atoms): 120 to 263 s each on 8 vCPUs (AMD EPYC 9755, Intel Xeon).", "r²SCAN+rVV10 points of a first look at a cluster (first steps chosen on PET-MAD-S v1.6.0, corrected to them), in the DFT code, 7 runs (158 atoms): 134 to 248 s each on 8 vCPUs (AMD EPYC, AMD EPYC 9755, Intel Xeon).", "r²SCAN+rVV10 points of a first look at a cluster (first steps chosen on PET-OMat-S v1.0.0, corrected to them), in the DFT code, 4 runs (158 atoms): 130 to 415 s each on 8 vCPUs (AMD EPYC, AMD EPYC 9755, Intel Xeon).", "r²SCAN+rVV10 points that relax a cluster, in the DFT code, 3 runs (158 atoms): 99 to 608 s each on 8 vCPUs (AMD EPYC, Intel Xeon).", "r²SCAN+rVV10 points that relax a cluster (first steps chosen on PET-MAD-S v1.6.0, corrected to them), in the DFT code (158 atoms): 302 s on 8 vCPUs (AMD EPYC).", "r²SCAN+rVV10 points that relax a cluster (first steps chosen on PET-OMat-S v1.0.0, corrected to them), in the DFT code (158 atoms): 410 s on 8 vCPUs (AMD EPYC).", "r²SCAN+rVV10 points that relax a cluster, with the search for lower states, in the DFT code, 3 runs (158 atoms): 329 to 1,844 s each on 16 vCPUs (AMD EPYC, Intel Xeon).", "r²SCAN+rVV10 points that relax a cluster, with the search for lower states (first steps chosen on PET-MAD-S v1.6.0, corrected to them), in the DFT code (158 atoms): 436 s on 16 vCPUs (Intel Xeon).", "PBEsol points that relax a cluster, with the search for lower states, in the DFT code, 2 runs (158 atoms): 178 to 1,238 s each on 16 vCPUs (Intel Xeon).", "rev-vdW-DF2 points that relax a cluster, with the search for lower states, in the DFT code, 2 runs (158 atoms): 214 to 578 s each on 16 vCPUs (AMD EPYC).", "HSE06+D3(BJ) single point of a cluster on its slab, with the search for lower states, in the DFT code, 2 runs (158 atoms): 998 to 2,013 s each on 32 vCPUs (Intel Xeon).", "r²SCAN+rVV10 single points of a cluster lifted off its slab, with the search for lower states, in the DFT code, 2 runs (4 atoms): 115 to 130 s each on 8 vCPUs (AMD EPYC, Intel Xeon)."]}